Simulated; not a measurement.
{"formula": "TaO2F", "space_group": "Cc", "property": "Bader charges", "method": {"name": "r²SCAN, with Bader's analysis of the density", "program": "our DFT code", "known_error": "In our tests on over 100 crystals, our DFT code's and VASP's mean charges of an element differed by 0.01 e in the median, and by about 0.3 e at most, in perchlorates, where our DFT code's match a calculation with all the electrons."}, "notes": ["A Bader charge is not an oxidation state: in a salt it's usually smaller, and in an alloy it also counts how the atoms share the space.", "Our own script averages the atoms' charges, and gives any maximum of the density on a bond between two like atoms of a non-metal or metalloid to those atoms.", "The values leave out spin–orbit coupling.", "The remaining notes are on the crystal's structure and ground state.", "In a wide-gap oxide of Ti, V, Nb, Ta, Mo or W, the gap in r²SCAN is typically 0 to 15% below the measured edge of absorption, by our tests.", "With spin–orbit coupling a gap in r²SCAN is usually too narrow, so it needn't be nearer the real one than the gap without."], "values": {"mean_charges_e": {"Ta": 3.12, "O": -1.18, "F": -0.77}, "mean_basin_volumes_Å3": {"Ta": 9.2, "O": 16.3, "F": 15.0}}, "structure": {"cell": {"a": 9.372, "b": 5.57, "c": 5.584, "beta": 125.79}, "sites": [["Ta", "4a", 0, 0.2211, 0], ["O", "4a", 0.021, 0.0282, 0.7478], ["O", "4a", 0.2474, 0.2922, 0.2594], ["F", "4a", 0.4743, 0.0235, 0.7544]], "relaxed_in": "r²SCAN", "starting_structure": "a guess, made by putting other elements into another crystal's structure, and relaxing or resizing it with learned potentials"}, "ground_state": {"method": "r²SCAN", "program": "our DFT code", "energy_above_hull_meV_per_atom": 38, "magnetic_order": "none"}, "notes_on_the_results": {"notes": ["The basins leave out 4% of the cell, where the density is under 0.001 electrons per bohr³.", "The remaining notes are on the crystal's structure and ground state.", "The crystal lies 38 meV per atom above another structure of this formula, one from our own calculations in space group P3_121."]}, "run_times": {"this_property": ["Our DFT code, r²SCAN single point with Bader charges (8 atoms, 7×7×7 k-mesh): 20 s on 4 vCPUs (AMD EPYC)."]}}